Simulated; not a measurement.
{"subject": "Diffusion of Si in place of Cu, with one Cu vacancy, along the (112)[1-10] symmetric tilt boundary of CuAl2 (θ phase)", "series": ["Vacancies, alone or with a guest, diffusing along the (112)[1-10] symmetric tilt boundary of CuAl2 (θ phase), in which the moving element changes", "Diffusion of Si in place of Cu, with one Cu vacancy, along grain boundaries of CuAl2 (θ phase), in which the boundary changes"], "method": "Plane-wave PAW r²SCAN, at a cutoff of 450 eV, with no spin–orbit coupling, zero-point energy, tunnelling or entropy. The periodic cell has 138 sites and one defect, 9.8 Å from its images. Its size is fixed, as are the atoms at its second boundary, 12.1 Å away. The perfect crystal's cell has 96 sites, and meshes that are about as dense. A learned potential proposed the defect's forms and the hops between them, some of several atoms at once, within about 4.5 Å of the boundary. An optimiser of ours then relaxed on r²SCAN's forces the forms that might be lowest, and the forms and saddles of the lowest routes, aiming at 0.03 eV/Å, on 6 k-points and with a Gaussian smearing of 0.25 eV. Those runs had no spin. It passed by those of the host's hops that the potential, corrected by the case's DFT results, put about 0.3 eV or more under their route's top. For some lesser hop it found only a path that stays under the route's top, and no saddle. Hops in which atoms pass from site to site in a ring round the cell, or that take an antisite about half its width from the rest of the defect, were left out. Each relaxed hop was traced from end to end, in steps that move no atom by more than about 1 Å, so a short one may have no points but its ends and its top. No frequencies were calculated. Each energy is a single point on 31 k-points, with a search for lower electronic states, extrapolated from a smearing of 0.15 eV. There the program solves a few k-points and interpolates to the rest, and the search's trials take a coarser mesh. The other methods are such single points on r²SCAN's deciding structures, on 31 k-points, scaled to their own volume of CuAl2: PBEsol (360 eV, lengths × 1.0011) and RPBE (360 eV, lengths × 1.0199). Lengths, charges and moments are r²SCAN's. A route is a chain of hops that carries Si on without end, at least partly along the named direction, and its migration barrier is its highest point over that defect's lowest form. A guest and its vacancy or extra atom travel together, within about half the cell's width, so routes on which they part are left out. Of the host's atoms only Cu was sent from site to site, so forms and routes with antisites weren't sought, though any that turned up count. They could raise or lower the barrier. Each migration barrier counts from the lowest state in its own cell, so where the boundary binds the mover it can have a higher one than the crystal and still carry more.", "known_errors": "In random cases without a gap, a second search, twice as hard and on another potential, changed the easiest direction's value by 0.03 eV on average (2% of the mean value), and by over 0.1 eV in 4 of 32, and the other direction's by 0.02 eV on average (1% of the mean value), and by over 0.1 eV in 3 of 32. In tests, mostly of metals' grain boundaries, a new search in a cell of about twice the area changed the easiest direction's value by 0.15 eV on average (8% of the mean value), and by over 0.1 eV in 7 of 12, and the other direction's by 0.13 eV on average (6% of the mean value), and by over 0.1 eV in 3 of 11. One ordered boundary or interface at 0 K isn't a real one, which is more disordered and has many routes. ", "lab_check": "Too few measurements could be compared to pass or fail our migration barriers in conducting compounds. The mean error of r²SCAN was 1.56 eV for 3 loosely measured activation energies of guests in films of TiN (205% of their size, with all of ours too high). Such measurements disagree widely, and a film may have open gaps between its grains.", "clean_boundary": {"method": "r²SCAN", "crystal": "θ phase", "disorientation_deg": 59.03, "energy_J_m2": 0.232, "excess_volume_A": 0.06, "roomiest_hole_radius_A": 2.33, "roomiest_hole_radius_in_the_bulk_A": 1.85, "repeat_in_coincidence_cells": 2, "found_by": "A search of 14,672 trials on interatomic potentials, ranked by the learned PET-MAD, varied the grains' slide, the boundary's number of atoms and its repeat, at the crystal's composition. r²SCAN relaxed the lowest candidates, and this is the lowest of those that ended soundly, or the simplest that ties with it."}, "doubts": ["At the boundary a lone Cu vacancy's lowest route passes through antisites in r²SCAN. Those weren't sought systematically beside the guest, so the guest's barrier may be too high, and its values don't compare with that vacancy's.", "Some of these results are doubtful; see the notes after them."], "in_the_perfect_crystal": [{"defect": "Si in place of Cu, with one Cu vacancy", "searched": {"PET-MAD": {"starts": 111, "forms": 41, "paths": 171}, "r²SCAN": {"forms": 6, "paths": 5, "further_tops_looked_at": 1}}, "forms": [{"form": "A", "Si": {"neighbours_A": {"Cu": [2.41], "Al": [2.57, 2.57, 2.57, 2.57, 2.7, 2.7, 2.7, 2.7]}, "next_atom_beyond_those_A": 4.1, "Voronoi_volume_A3": 14.6, "from_the_nearest_Cu_site_A": 0.12, "Bader_charge_e": -2.33}, "emptiest_Cu_site_before_it_was_emptied": {"neighbours_A": {"Cu": [2.4, 2.4], "Al": [2.56, 2.56, 2.56, 2.56, 2.56, 2.56, 2.56, 2.56]}, "next_atom_beyond_those_A": 4.24, "Voronoi_volume_A3": 12.1}, "nearest_atom_to_that_site_now_A": 2.28, "Si_to_that_A": 2.28, "over_the_lowest_form_eV": {"r²SCAN": 0.0}}, {"form": "B", "Si": {"neighbours_A": {"Cu": [2.35, 2.35], "Al": [2.64, 2.64, 2.64, 2.65, 2.65, 2.65, 2.65, 2.65]}, "next_atom_beyond_those_A": 4.22, "Voronoi_volume_A3": 13.0, "from_the_nearest_Cu_site_A": 0.02, "Bader_charge_e": -2.09}, "emptiest_Cu_site_before_it_was_emptied": {"neighbours_A": {"Cu": [2.4, 2.4], "Al": [2.56, 2.56, 2.56, 2.56, 2.56, 2.56, 2.56, 2.56]}, "next_atom_beyond_those_A": 4.24, "Voronoi_volume_A3": 12.1}, "nearest_atom_to_that_site_now_A": 2.35, "Si_to_that_A": 4.23, "over_the_lowest_form_eV": {"r²SCAN": 0.07}}, {"form": "C", "Si": {"neighbours_A": {"Cu": [2.37, 2.64], "Al": [2.57, 2.61, 2.73, 2.8, 3.02, 3.04, 3.04]}, "next_atom_beyond_those_A": 3.13, "Voronoi_volume_A3": 16.1, "from_the_nearest_Cu_site_A": 2.42, "Bader_charge_e": -1.14}, "antisites": ["Al on Cu, 4.2 Å from the empty site", "Si on Al, 2.6 Å from the empty site"], "element_of_the_empty_site": "Cu", "emptiest_Cu_site_before_it_was_emptied": {"neighbours_A": {"Cu": [2.4, 2.4], "Al": [2.56, 2.56, 2.56, 2.56, 2.56, 2.56, 2.56, 2.56]}, "next_atom_beyond_those_A": 4.24, "Voronoi_volume_A3": 12.1}, "nearest_atom_to_that_site_now_A": 0.08, "Si_to_that_A": 2.69, "host_atoms_well_off_their_sites": 1, "over_the_lowest_form_eV": {"r²SCAN": 0.3}}, {"form": "D", "Si": {"neighbours_A": {"Cu": [2.4, 2.65], "Al": [2.58, 2.62, 2.67, 2.86, 2.99, 3.04, 3.09]}, "next_atom_beyond_those_A": 3.12, "Voronoi_volume_A3": 16.3, "from_the_nearest_Cu_site_A": 2.31, "Bader_charge_e": -1.13}, "antisites": ["Al on Cu, 4.9 Å from the empty site", "Si on Al, 2.6 Å from the empty site"], "element_of_the_empty_site": "Cu", "emptiest_Cu_site_before_it_was_emptied": {"neighbours_A": {"Cu": [2.4, 2.4], "Al": [2.56, 2.56, 2.56, 2.56, 2.56, 2.56, 2.56, 2.56]}, "next_atom_beyond_those_A": 4.24, "Voronoi_volume_A3": 12.1}, "nearest_atom_to_that_site_now_A": 0.14, "Si_to_that_A": 2.79, "host_atoms_well_off_their_sites": 1, "over_the_lowest_form_eV": {"r²SCAN": 0.35}}, {"form": "E", "Si": {"neighbours_A": {"Cu": [2.33, 2.38], "Al": [2.6, 2.6, 2.63, 2.64, 2.66, 2.67, 2.68]}, "next_atom_beyond_those_A": 4.17, "Voronoi_volume_A3": 14.9, "from_the_nearest_Cu_site_A": 0.09}, "antisites": ["Al on Cu, 2.6 Å from the empty site"], "element_of_the_empty_site": "Al", "emptiest_Cu_site_before_it_was_emptied": {"neighbours_A": {"Cu": [2.4, 2.4], "Al": [2.56, 2.56, 2.56, 2.56, 2.56, 2.56, 2.56, 2.56]}, "next_atom_beyond_those_A": 4.24, "Voronoi_volume_A3": 12.1}, "nearest_atom_to_that_site_now_A": 0.25, "Si_to_that_A": 4.79, "host_atoms_well_off_their_sites": 1, "over_the_lowest_form_eV": {"r²SCAN": 0.53}}], "main_hops": [{"hop": 1, "between_forms": ["B", "one that isn't listed"], "atoms_that_move_A": [["Cu", 2.3]], "Cu_at_the_top": {"neighbours_A": {"Al": [2.39, 2.4, 2.41, 2.42]}, "next_atom_beyond_those_A": 3.04, "Voronoi_volume_A3": 15.6}, "top_over_the_lowest_form_eV": {"r²SCAN": 0.97}}, {"hop": 2, "between_forms": ["E", "D"], "atoms_that_move_A": [["Si", 2.23]], "Si_at_the_top": {"neighbours_A": {"Cu": [2.31, 2.71], "Al": [2.48, 2.5, 2.63, 2.72]}, "next_atom_beyond_those_A": 3.26, "Voronoi_volume_A3": 17.4}, "top_over_its_two_ends_eV": {"r²SCAN": [0.48, 0.66]}, "top_over_the_lowest_form_eV": {"r²SCAN": 1.01}}, {"hop": 3, "between_forms": ["D", "C"], "atoms_that_move_A": [["Cu", 2.23]], "Cu_at_the_top": {"neighbours_A": {"Si": [2.31], "Al": [2.41, 2.43, 2.43]}, "next_atom_beyond_those_A": 2.87, "Voronoi_volume_A3": 15.4, "Bader_charge_e": -1.31}, "top_over_its_two_ends_eV": {"r²SCAN": [0.71, 0.76]}, "top_over_the_lowest_form_eV": {"r²SCAN": 1.06}}], "lowest_route_in_any_direction": {"hops_in_a_repeat": 10, "repeat_A": 4.8, "highest_hop": 3, "migration_barrier_eV": {"r²SCAN": 1.06, "PBEsol": 1.03, "RPBE": 0.89}}}], "at_the_boundary": [{"defect": "Si in place of Cu, with one Cu vacancy", "searched": {"PET-MAD": {"starts": 716, "forms": 585, "paths": 373}, "r²SCAN": {"forms": 73, "paths": 33, "further_tops_looked_at": 8}}, "forms": [{"form": "A", "Si": {"height_A": 3.8, "neighbours_A": {"Cu": [2.35, 2.41], "Al": [2.62, 2.63, 2.63, 2.64, 2.64, 2.64, 2.64, 2.65]}, "next_atom_beyond_those_A": 3.93, "Voronoi_volume_A3": 13.0, "from_the_nearest_Cu_site_A": 0.04}, "emptiest_Cu_site_before_it_was_emptied": {"height_A": 0.21, "neighbours_A": {"Al": [2.39, 2.44, 2.45, 2.52, 2.56, 2.6, 2.69], "Cu": [2.52, 2.74, 2.98]}, "next_atom_beyond_those_A": 3.19, "Voronoi_volume_A3": 13.1}, "nearest_atom_to_that_site_now_A": 2.07, "Si_to_that_A": 4.96, "over_the_lowest_form_eV": {"r²SCAN": 0.0}}, {"form": "B", "Si": {"height_A": 0.26, "neighbours_A": {"Cu": [2.37, 2.45], "Al": [2.55, 2.59, 2.63, 2.81, 2.88, 2.92]}, "next_atom_beyond_those_A": 3.04, "Voronoi_volume_A3": 15.0, "from_the_nearest_Cu_site_A": 2.47}, "antisites": ["Al on Cu, 4.3 Å from the empty site", "Si on Al, 3.7 Å from the empty site"], "element_of_the_empty_site": "Cu", "emptiest_Cu_site_before_it_was_emptied": {"height_A": 0.07, "neighbours_A": {"Al": [2.41, 2.54, 2.56, 2.61, 2.66, 2.69, 2.83, 2.87, 2.92], "Cu": [2.5, 2.89]}, "next_atom_beyond_those_A": 3.44, "Voronoi_volume_A3": 13.9}, "nearest_atom_to_that_site_now_A": 0.2, "Si_to_that_A": 2.75, "host_atoms_well_off_their_sites": 1, "over_the_lowest_form_eV": {"r²SCAN": 0.0}}, {"form": "C", "Si": {"height_A": 1.99, "neighbours_A": {"Cu": [2.37], "Al": [2.54, 2.6, 2.61, 2.64, 2.67, 2.67, 2.76, 2.8]}, "next_atom_beyond_those_A": 3.24, "Voronoi_volume_A3": 14.6, "from_the_nearest_Cu_site_A": 0.19}, "emptiest_Cu_site_before_it_was_emptied": {"height_A": 0.21, "neighbours_A": {"Al": [2.39, 2.44, 2.45, 2.52, 2.56, 2.6, 2.69], "Cu": [2.52, 2.74, 2.98]}, "next_atom_beyond_those_A": 3.19, "Voronoi_volume_A3": 13.1}, "nearest_atom_to_that_site_now_A": 2.19, "Si_to_that_A": 5.09, "over_the_lowest_form_eV": {"r²SCAN": 0.04}}, {"form": "D", "Si": {"height_A": 0.0, "neighbours_A": {"Cu": [2.38, 2.64], "Al": [2.52, 2.55, 2.66, 2.74, 2.75, 2.75, 2.83]}, "next_atom_beyond_those_A": 3.13, "Voronoi_volume_A3": 14.8, "from_the_nearest_Cu_site_A": 0.03}, "emptiest_Cu_site_before_it_was_emptied": {"height_A": 0.07, "neighbours_A": {"Al": [2.41, 2.54, 2.56, 2.61, 2.66, 2.69, 2.83, 2.87, 2.92], "Cu": [2.5, 2.89]}, "next_atom_beyond_those_A": 3.44, "Voronoi_volume_A3": 13.9}, "nearest_atom_to_that_site_now_A": 2.21, "Si_to_that_A": 4.78, "over_the_lowest_form_eV": {"r²SCAN": 0.2}}, {"form": "E", "Si": {"height_A": 1.52, "neighbours_A": {"Cu": [2.42, 2.67], "Al": [2.54, 2.54, 2.62, 2.67, 2.72, 2.73, 2.8, 2.87]}, "next_atom_beyond_those_A": 3.32, "Voronoi_volume_A3": 14.3, "from_the_nearest_Cu_site_A": 0.04}, "emptiest_Cu_site_before_it_was_emptied": {"height_A": 0.03, "neighbours_A": {"Al": [2.43, 2.46, 2.58, 2.59, 2.62, 2.66, 2.77], "Cu": [2.48, 2.72]}, "next_atom_beyond_those_A": 3.1, "Voronoi_volume_A3": 13.8}, "nearest_atom_to_that_site_now_A": 2.1, "Si_to_that_A": 4.03, "over_the_lowest_form_eV": {"r²SCAN": 0.22}}, {"form": "F", "Si": {"height_A": 1.66, "neighbours_A": {"Cu": [2.37], "Al": [2.54, 2.63, 2.63, 2.67, 2.69, 2.7, 2.7, 2.7]}, "next_atom_beyond_those_A": 3.33, "Voronoi_volume_A3": 15.3, "from_the_nearest_Cu_site_A": 0.15}, "emptiest_Cu_site_before_it_was_emptied": {"height_A": 0.07, "neighbours_A": {"Al": [2.41, 2.54, 2.56, 2.61, 2.66, 2.69, 2.83, 2.87, 2.92], "Cu": [2.5, 2.89]}, "next_atom_beyond_those_A": 3.44, "Voronoi_volume_A3": 13.9}, "nearest_atom_to_that_site_now_A": 2.18, "Si_to_that_A": 2.41, "over_the_lowest_form_eV": {"r²SCAN": 0.22}}, {"form": "G", "Si": {"height_A": 0.08, "neighbours_A": {"Cu": [2.39, 2.55], "Al": [2.56, 2.59, 2.6, 2.63, 2.75, 2.85, 2.9, 2.97]}, "next_atom_beyond_those_A": 3.48, "Voronoi_volume_A3": 14.9, "from_the_nearest_Cu_site_A": 0.22}, "emptiest_Cu_site_before_it_was_emptied": {"height_A": 1.54, "neighbours_A": {"Al": [2.43, 2.48, 2.53, 2.54, 2.66, 2.66, 2.7, 2.71, 3.12], "Cu": [2.51, 2.74]}, "next_atom_beyond_those_A": 4.03, "Voronoi_volume_A3": 13.1}, "nearest_atom_to_that_site_now_A": 2.06, "Si_to_that_A": 3.81, "over_the_lowest_form_eV": {"r²SCAN": 0.54}}, {"form": "H", "Si": {"height_A": 1.69, "neighbours_A": {"Cu": [2.37, 2.48], "Al": [2.55, 2.63, 2.65, 2.66, 2.68, 2.73, 2.74, 2.9]}, "next_atom_beyond_those_A": 3.2, "Voronoi_volume_A3": 13.8, "from_the_nearest_Cu_site_A": 0.15}, "emptiest_Cu_site_before_it_was_emptied": {"height_A": 1.65, "neighbours_A": {"Al": [2.44, 2.45, 2.52, 2.55, 2.58, 2.63, 2.63, 2.63], "Cu": [2.48, 2.48]}, "next_atom_beyond_those_A": 3.72, "Voronoi_volume_A3": 12.3}, "nearest_atom_to_that_site_now_A": 2.18, "Si_to_that_A": 4.81, "over_the_lowest_form_eV": {"r²SCAN": 0.97}}, {"form": "I", "Si": {"height_A": 0.2, "neighbours_A": {"Cu": [2.27, 2.46], "Al": [2.32, 2.42, 2.46, 2.67, 2.76, 2.77]}, "next_atom_beyond_those_A": 3.12, "Voronoi_volume_A3": 13.7, "from_the_nearest_Cu_site_A": 2.18}, "emptiest_Cu_site_before_it_was_emptied": {"height_A": 0.03, "neighbours_A": {"Al": [2.43, 2.46, 2.58, 2.59, 2.62, 2.66, 2.77], "Cu": [2.48, 2.72]}, "next_atom_beyond_those_A": 3.1, "Voronoi_volume_A3": 13.8}, "nearest_atom_to_that_site_now_A": 2.23, "Si_to_that_A": 3.39, "host_atoms_well_off_their_sites": 1, "over_the_lowest_form_eV": {"r²SCAN": 1.47}}], "main_hops": [{"hop": 1, "between_forms": ["I", "D"], "atoms_that_move_A": [["Si", 3.38], ["Al", 1.09]], "Si_at_the_top": {"height_A": 0.29, "neighbours_A": {"Cu": [2.28, 2.46, 2.48], "Al": [2.35, 2.43, 2.52, 2.69, 2.85]}, "next_atom_beyond_those_A": 3.22, "Voronoi_volume_A3": 14.0}, "top_over_its_two_ends_eV": {"r²SCAN": [0.36, 1.63]}, "top_over_the_lowest_form_eV": {"r²SCAN": 1.83}}, {"hop": 2, "between_forms": ["D", "one that isn't listed"], "atoms_that_move_A": [["Cu", 3.6]], "Cu_at_the_top": {"height_A": 1.91, "neighbours_A": {"Al": [2.29, 2.32, 2.33, 2.43, 2.64, 2.65, 2.86], "Cu": [2.9]}, "next_atom_beyond_those_A": 3.37, "Voronoi_volume_A3": 14.5}, "top_over_the_lowest_form_eV": {"r²SCAN": 1.87}}, {"hop": 3, "between_forms": ["H", "F"], "atoms_that_move_A": [["Cu", 3.52]], "Cu_at_the_top": {"height_A": 1.91, "neighbours_A": {"Al": [2.28, 2.31, 2.34, 2.45, 2.6, 2.61, 2.8]}, "next_atom_beyond_those_A": 3.01, "Voronoi_volume_A3": 14.3}, "top_over_its_two_ends_eV": {"r²SCAN": [0.96, 1.71]}, "top_over_the_lowest_form_eV": {"r²SCAN": 1.94}}, {"hop": 4, "between_forms": ["one that isn't listed", "G"], "atoms_that_move_A": [["Cu", 3.98]], "Cu_at_the_top": {"height_A": 0.07, "neighbours_A": {"Al": [2.29, 2.33, 2.35, 2.46, 2.52], "Si": [2.44], "Cu": [2.71]}, "next_atom_beyond_those_A": 3.08, "Voronoi_volume_A3": 14.3}, "top_over_the_lowest_form_eV": {"r²SCAN": 2.01}}, {"hop": 5, "between_forms": ["E", "G"], "atoms_that_move_A": [["Si", 3.81]], "Si_at_the_top": {"height_A": 0.38, "neighbours_A": {"Cu": [2.34, 2.59], "Al": [2.38, 2.39, 2.57, 2.57, 2.79]}, "next_atom_beyond_those_A": 3.28, "Voronoi_volume_A3": 15.8}, "top_over_its_two_ends_eV": {"r²SCAN": [1.85, 1.53]}, "top_over_the_lowest_form_eV": {"r²SCAN": 2.07}}], "lowest_route_along_[1-10]": {"highest_hop": 5, "migration_barrier_eV": {"r²SCAN": 2.07, "PBEsol": 2.14, "RPBE": 1.77}}, "lowest_route_along_[11-1]": {"hops_in_a_repeat": 21, "repeat_A": {"[1-10]": 0.0, "[11-1]": 9.75}, "highest_hop": 3, "migration_barrier_eV": {"r²SCAN": 1.94, "PBEsol": 1.94, "RPBE": 1.61}}}], "result": {"in the perfect crystal": {"migration_barrier_eV": {"r²SCAN": 1.06, "PBEsol": 1.03, "RPBE": 0.89}}, "along [1-10]": {"migration_barrier_eV": {"r²SCAN": 2.07, "PBEsol": 2.14, "RPBE": 1.77}}, "along [11-1]": {"migration_barrier_eV": {"r²SCAN": 1.94, "PBEsol": 1.94, "RPBE": 1.61}}, "segregation_energy_eV_negative_if_bound": {"r²SCAN": -0.44, "PBEsol": -0.47, "RPBE": -0.34}, "easiest_top_over_the_lowest_state_in_the_perfect_crystal_eV": {"r²SCAN": 1.5, "PBEsol": 1.47, "RPBE": 1.27}, "easiest_direction_less_the_perfect_crystal_eV": {"r²SCAN": 0.87, "PBEsol": 0.91, "RPBE": 0.72}, "agreement": "The methods agree on the sign. In r²SCAN, PBEsol and RPBE the migration barrier is higher along the boundary. They span 0.19 eV, or 21% of the largest.", "with_the_segregation_energy_counted": {"about": "That difference plus the segregation energy is the change in the activation energy of the flux that this defect carries, while it's dilute and in equilibrium with the perfect crystal. A strongly bound one soon fills its sites, and then gains less. Another defect may carry more.", "easiest_direction_less_the_perfect_crystal_eV": {"r²SCAN": 0.44, "PBEsol": 0.44, "RPBE": 0.38}, "agreement": "The methods agree on the sign. In r²SCAN, PBEsol and RPBE that flux has a higher activation energy along the boundary. They span 0.06 eV, or 14% of the largest."}, "log10_rates": {"about": "The common logarithm of (kT/h) exp(−E/kT), per second, with that migration barrier as E. The prefactor is assumed, and entropies and correlation are left out, so it may be off by a few powers of ten. It's for a defect that is already there.", "at_100_C": {"easiest direction": {"r²SCAN": -13.3, "PBEsol": -13.3, "RPBE": -8.9, "spread": 4.4}, "perfect crystal": {"r²SCAN": -1.4, "PBEsol": -1.0, "RPBE": 0.9, "spread": 2.3}}, "at_400_C": {"easiest direction": {"r²SCAN": -1.4, "PBEsol": -1.4, "RPBE": 1.1, "spread": 2.5}, "perfect crystal": {"r²SCAN": 5.2, "PBEsol": 5.4, "RPBE": 6.5, "spread": 1.3}}}}, "structures": {"of": "Si in place of Cu, with one Cu vacancy, at the boundary, relaxed in r²SCAN", "cell_A": [[8.4873, 4.8752, 0.0], [0.0, 9.7504, 0.0], [0.0, 0.0, 24.1337]], "boundary_at_z_A": 12.07, "symbols": "Al Al Al Al Al Al Al Al Al Al Al Al Al Al Al Cu Cu Cu Cu Cu Cu Cu Cu Cu Cu Cu Al Al Al Al Al Al Al Al Al Al Al Al Al Al Al Al Al Al Al Al Al Al Al Al Al Al Al Al Al Al Al Al Al Al Al Al Al Al Al Al Al Al Al Al Al Al Al Al Al Al Al Al Al Al Al Al Al Al Al Al Al Al Al Al Al Al Al Al Al Al Al Al Al Al Al Al Al Cu Cu Cu Cu Cu Cu Cu Cu Cu Cu Cu Cu Cu Cu Cu Cu Cu Cu Cu Cu Cu Cu Cu Cu Cu Cu Cu Cu Cu Cu Cu Cu Cu Si", "lowest_form_A": [[5.26, 6.21, 0.24], [5.37, 11.35, 0.3], [1.02, 3.48, 0.87], [1.04, 8.43, 1.06], [6.68, 4.68, 1.79], [3.84, 9.62, 1.83], [6.82, 9.65, 1.85], [3.94, 4.65, 1.85], [4.6, 9.84, 22.17], [7.44, 8.48, 22.81], [7.35, 13.24, 23.09], [3.24, 3.05, 23.46], [3.14, 7.98, 23.46], [8.26, 5.86, 23.91], [8.46, 10.73, 23.94], [2.21, 10.49, 0.03], [5.4, 8.66, 0.21], [7.33, 7.24, 1.54], [7.44, 12.09, 1.56], [3.24, 7.19, 1.64], [3.24, 2.31, 1.65], [5.28, 12.27, 22.18], [5.28, 7.36, 22.19], [1.08, 7.25, 22.24], [1.07, 2.35, 22.29], [2.49, 5.52, 24.07], [1.13, 5.88, 2.4], [1.09, 1.11, 2.41], [5.35, 12.12, 3.08], [5.32, 7.29, 3.09], [8.26, 13.33, 3.77], [8.26, 8.42, 3.79], [2.43, 3.53, 3.83], [2.45, 8.4, 3.84], [5.36, 4.73, 4.47], [5.36, 9.61, 4.47], [1.1, 1.21, 5.22], [1.12, 6.1, 5.23], [6.72, 7.28, 5.88], [6.72, 12.15, 5.87], [4.0, 7.25, 5.91], [4.01, 2.38, 5.91], [1.12, 8.44, 6.54], [1.12, 3.56, 6.53], [5.36, 4.91, 7.3], [5.37, 9.78, 7.31], [8.3, 11.01, 7.94], [8.31, 6.13, 7.93], [2.48, 10.94, 8.01], [2.47, 6.06, 8.01], [5.37, 7.24, 8.63], [5.37, 12.12, 8.61], [1.12, 8.64, 9.33], [1.11, 3.76, 9.32], [6.74, 9.86, 9.84], [6.74, 5.0, 9.82], [3.86, 9.66, 10.17], [3.89, 4.78, 10.12], [1.13, 6.24, 10.96], [1.14, 1.36, 10.97], [5.3, 11.57, 11.37], [5.28, 6.68, 11.4], [0.1, 8.8, 11.85], [0.15, 3.92, 11.84], [3.11, 8.04, 12.41], [3.14, 3.19, 12.39], [7.42, 11.11, 13.04], [7.44, 6.27, 13.02], [1.77, 9.93, 13.79], [4.49, 5.09, 13.83], [1.78, 5.07, 13.78], [4.48, 10.0, 13.73], [7.44, 8.71, 14.42], [7.35, 13.6, 14.43], [3.15, 2.5, 15.15], [3.05, 7.33, 15.14], [0.24, 1.33, 15.8], [0.23, 6.19, 15.81], [6.06, 11.16, 15.84], [6.06, 6.16, 15.87], [3.04, 9.94, 16.51], [3.13, 5.03, 16.51], [7.36, 13.41, 17.28], [7.44, 8.53, 17.29], [1.74, 7.38, 17.91], [1.78, 2.49, 17.93], [4.42, 7.34, 18.01], [4.47, 12.25, 17.94], [7.36, 6.2, 18.59], [7.37, 11.06, 18.58], [3.11, 9.72, 19.34], [3.13, 4.85, 19.37], [0.2, 3.63, 20.0], [0.21, 8.51, 20.01], [6.03, 3.67, 20.05], [6.02, 8.56, 20.05], [3.12, 7.39, 20.7], [3.12, 2.5, 20.68], [7.38, 5.94, 21.38], [7.38, 10.93, 21.39], [1.73, 4.76, 21.91], [1.75, 9.66, 21.92], [4.54, 4.92, 22.09], [7.45, 6.04, 3.75], [7.5, 10.92, 3.8], [3.24, 6.0, 3.82], [3.23, 10.89, 3.84], [7.48, 4.84, 5.85], [7.49, 9.71, 5.87], [3.24, 9.68, 5.92], [3.24, 4.8, 5.91], [7.5, 13.39, 7.94], [7.5, 8.51, 7.96], [3.26, 8.49, 8.02], [3.24, 3.61, 8.01], [3.22, 2.36, 10.12], [3.22, 7.22, 10.14], [7.42, 7.39, 10.22], [7.43, 12.26, 10.19], [6.16, 9.07, 12.07], [6.1, 4.24, 12.03], [1.01, 7.42, 13.63], [1.08, 2.53, 13.63], [5.24, 7.47, 13.76], [5.24, 12.34, 13.7], [0.98, 8.62, 15.8], [1.03, 3.74, 15.81], [5.24, 3.77, 15.86], [0.96, 9.81, 17.91], [1.02, 4.94, 17.91], [5.24, 4.94, 17.96], [5.24, 9.8, 17.91], [1.0, 1.24, 20.01], [0.99, 6.12, 20.0], [5.26, 6.14, 20.06], [5.24, 11.0, 20.05], [5.23, 8.65, 15.86]], "top_of_the_easiest_route_A": [[5.26, 6.21, 0.24], [5.37, 11.35, 0.3], [1.02, 3.48, 0.87], [1.04, 8.43, 1.06], [6.68, 4.68, 1.79], [3.84, 9.62, 1.83], [6.82, 9.65, 1.85], [3.94, 4.65, 1.85], [4.6, 9.84, 22.17], [7.44, 8.48, 22.81], [7.35, 13.24, 23.09], [3.24, 3.05, 23.46], [3.14, 7.98, 23.46], [8.26, 5.86, 23.91], [8.46, 10.73, 23.94], [2.21, 10.49, 0.03], [5.4, 8.66, 0.21], [7.33, 7.24, 1.54], [7.44, 12.09, 1.56], [3.24, 7.19, 1.64], [3.24, 2.31, 1.65], [5.28, 12.27, 22.18], [5.28, 7.36, 22.19], [1.08, 7.25, 22.24], [1.07, 2.35, 22.29], [2.49, 5.52, 24.07], [1.14, 5.87, 2.38], [1.1, 1.1, 2.4], [5.36, 12.1, 3.07], [5.34, 7.27, 3.08], [8.28, 13.3, 3.75], [8.27, 8.4, 3.76], [2.44, 3.51, 3.82], [2.46, 8.38, 3.82], [5.39, 4.71, 4.44], [5.39, 9.58, 4.46], [1.13, 1.16, 5.21], [1.15, 6.04, 5.22], [6.76, 7.22, 5.87], [6.75, 12.1, 5.86], [4.05, 7.2, 5.86], [4.05, 2.32, 5.88], [1.16, 8.38, 6.49], [1.15, 3.5, 6.48], [5.41, 4.81, 7.26], [5.42, 9.7, 7.3], [8.27, 10.89, 7.91], [8.34, 6.03, 7.93], [2.56, 10.86, 7.99], [2.54, 6.0, 7.9], [5.43, 7.16, 8.61], [5.44, 12.02, 8.63], [1.18, 8.55, 9.24], [1.19, 3.48, 9.19], [6.81, 9.67, 10.02], [6.77, 4.85, 9.81], [4.08, 9.64, 10.02], [4.0, 4.69, 10.03], [1.2, 5.93, 10.28], [1.27, 1.15, 10.72], [5.38, 11.43, 11.67], [5.37, 6.61, 11.35], [0.27, 8.68, 11.77], [0.41, 3.72, 11.72], [3.21, 8.32, 12.32], [3.17, 3.18, 12.37], [8.06, 10.99, 12.38], [7.62, 6.2, 12.74], [1.58, 9.9, 13.78], [4.72, 4.95, 13.8], [1.86, 5.01, 14.02], [4.18, 10.21, 13.94], [7.51, 8.68, 14.35], [7.24, 13.29, 14.37], [3.15, 2.64, 15.21], [3.11, 7.43, 15.25], [0.17, 1.34, 15.82], [0.1, 6.22, 15.75], [5.88, 11.26, 16.17], [6.02, 6.24, 15.94], [3.08, 9.95, 16.53], [3.11, 5.1, 16.58], [7.33, 13.48, 17.27], [7.32, 8.57, 17.27], [1.73, 7.4, 17.9], [1.71, 2.51, 17.93], [4.46, 7.44, 17.97], [4.36, 12.36, 18.06], [7.35, 6.25, 18.6], [7.34, 11.11, 18.6], [3.08, 9.74, 19.36], [3.09, 4.9, 19.4], [0.18, 3.65, 19.98], [0.2, 8.53, 19.99], [6.02, 3.71, 20.06], [6.0, 8.6, 20.06], [3.11, 7.42, 20.69], [3.1, 2.52, 20.7], [7.37, 5.93, 21.38], [7.38, 10.92, 21.41], [1.7, 4.76, 21.91], [1.75, 9.66, 21.92], [4.52, 4.94, 22.09], [7.48, 6.01, 3.74], [7.52, 10.9, 3.8], [3.25, 5.98, 3.8], [3.24, 10.87, 3.83], [7.52, 4.79, 5.83], [7.51, 9.64, 5.85], [3.28, 9.64, 5.89], [3.28, 4.75, 5.87], [7.54, 13.3, 7.92], [7.52, 8.43, 7.95], [3.31, 8.41, 7.95], [3.31, 3.53, 7.96], [3.37, 2.26, 10.12], [3.31, 7.22, 10.1], [7.53, 7.22, 10.19], [7.49, 12.14, 10.18], [6.43, 10.84, 13.98], [6.27, 4.09, 12.06], [2.99, 5.79, 12.08], [1.24, 7.39, 13.63], [1.1, 2.55, 13.7], [0.91, 8.62, 15.78], [0.97, 3.75, 15.87], [5.26, 8.74, 15.78], [5.21, 3.84, 15.91], [0.96, 9.82, 17.9], [0.96, 4.97, 17.92], [5.22, 5.01, 18.01], [5.19, 9.84, 18.0], [0.98, 1.26, 20.01], [0.97, 6.15, 20.0], [5.23, 6.19, 20.07], [5.23, 11.04, 20.08], [5.31, 7.51, 13.72]]}, "notes_on_the_results": {"doubts": ["For Si in place of Cu, with one Cu vacancy, at the boundary: its route along [1-10] passes a form with an atom on another element's site, and such routes weren't sought systematically.", "For Si in place of Cu, with one Cu vacancy, at the boundary: its route along [11-1] passes a form with an atom on another element's site, and such routes weren't sought systematically.", "For Si in place of Cu, with one Cu vacancy, in the perfect crystal: its route in any direction passes a form with an atom on another element's site, and such routes weren't sought systematically."]}, "run_times": ["search for forms and paths on the learned potential PET-MAD (137 atoms): 6,266 s on 16 vCPUs (AMD EPYC).", "r²SCAN relaxations of forms, paths and saddles in the DFT code, 24 runs (137 atoms): 10 to 199 s each on one H100.", "force constants on the learned potential PET-MAD, from which DFT's optimiser starts, 22 runs (137 atoms): 32 to 242 s each on 8 vCPUs (AMD EPYC, Intel Xeon).", "search for forms and paths on the learned potential PET-MAD, 15 runs (95 to 137 atoms): 2 to 1,218 s each on 8 vCPUs (AMD EPYC, Intel Xeon).", "r²SCAN single point, with a search for lower electronic states, in the DFT code, 14 runs (137 atoms): 27 to 41 s each on one H100.", "PBEsol stresses of the perfect crystal, for its lattice, in the DFT code (6 atoms): 51 s on 16 vCPUs (AMD EPYC).", "PBEsol single point, with a search for lower electronic states, in the DFT code, 4 runs (137 atoms): 15 to 20 s each on one H100.", "RPBE stresses of the perfect crystal, for its lattice, in the DFT code (6 atoms): 49 s on 16 vCPUs (AMD EPYC).", "RPBE single point, with a search for lower electronic states, in the DFT code, 5 runs (137 to 138 atoms): 16 to 23 s each on one H100.", "r²SCAN single point, with a search for lower electronic states, in the DFT code (138 atoms): 25 s on one H200.", "PBEsol single point, with a search for lower electronic states, in the DFT code (138 atoms): 15 s on one H200.", "r²SCAN relaxations of forms, paths and saddles in the DFT code, 9 runs (95 atoms): 108 to 342 s each on 8 vCPUs (AMD EPYC, AMD EPYC 9755, Intel Xeon 6975P-C).", "r²SCAN single point, with a search for lower electronic states, in the DFT code, 9 runs (95 to 96 atoms): 247 to 391 s each on 8 vCPUs (AMD EPYC, AMD EPYC 9755).", "PBEsol single point, with a search for lower electronic states, in the DFT code, 4 runs (95 to 96 atoms): 120 to 138 s each on 8 vCPUs (AMD EPYC, AMD EPYC 9755, Intel Xeon).", "RPBE single point, with a search for lower electronic states, in the DFT code, 4 runs (95 to 96 atoms): 129 to 258 s each on 8 vCPUs (AMD EPYC, AMD EPYC 9755, Intel Xeon)."]}